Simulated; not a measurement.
{"property": "wetting of a surface by a metal: the energies of its first pseudomorphic layers", "metal": "Ir", "substrate": "Rh(100)", "series": ["Whole layers on Rh(100), by the metal", "Whole layers of Ir, by the substrate"], "slab": "The slab was cut from the bulk crystal, and its lowest 2 atoms are held. Its cell has 9 atoms.", "method": "Plane-wave PAW DFT, with a dipole correction, a 18×18 k-mesh shifted off Γ and 0.15 eV of Gaussian smearing, from which the energies are extrapolated to none. r²SCAN+rVV10 (cutoff 570 eV) chose the structures. PBEsol (420 eV), rev-vdW-DF2 (420 eV) and RPBE (420 eV) relaxed those again wherever they give a value, with no wider search. Each of these has its own lattice constant. In the DFT code each final energy had a search for lower electronic states with collinear spins, which doesn't try every magnetic order. There is no spin–orbit, zero-point or thermal term, and no vibrations were calculated. The free atom is in each method's lowest state, which needn't be the real atom's.", "search": "Each layer has one atom in the face's smallest cell. It was relaxed from each deep hollow of the best stack so far. Each method then relaxed the best again from a shifted start with no symmetry, while the other places may be saddles. The buried layer began as the first, with its atom and the substrate's top one swapped. The face's smallest cell allows nothing with a longer period, such as a slightly denser or looser layer, a dislocation, a ripple, or an alloy or antiferromagnetic order within a layer, any of which could lie lower. The clean face is unreconstructed too, which favours wetting where the real one reconstructs.", "definitions": "A layer's energy is the best stack's with it less the best without it, for each atom, over the unstrained bulk metal. If the first is negative, a whole layer is lower than large islands on this bare surface, so the metal wets it in equilibrium. If it's positive, this pseudomorphic layer alone doesn't wet.", "known_errors": "This method missed our own mark against measurements. In r²SCAN+rVV10 the first layer's sign gave the observed growth in 29 of 35 pairs, and wrongly said 'wets' in 1 and 'does not wet' in 5, while guessing that metals alone are wetted gets 29. Most of the latter misses are cobalt's. Real growth needn't be in equilibrium, and no nitride or carbide was among those pairs. On twelve of their own faces, metals' layers, which should be zero, were within 0.04 eV of it (about 1% of their cohesive energies). The smallest cell can hold a layer that isn't stable. Growing a stack layer by layer can miss a lower one. ", "layers'_energies_over_the_bulk_metal_eV": {"layer 1": {"r²SCAN+rVV10": 0.25, "PBEsol": 0.21, "rev-vdW-DF2": 0.21, "RPBE": 0.24}, "layer 2": {"r²SCAN+rVV10": 0.0, "PBEsol": -0.01, "rev-vdW-DF2": -0.01, "RPBE": -0.02}, "layer 3": {"r²SCAN+rVV10": 0.02, "PBEsol": 0.02, "rev-vdW-DF2": 0.02, "RPBE": 0.01}}, "agreement_on_the_sign": {"layer 1": "all 4 methods agree", "layer 2": "too close to tell, as a value is within 0.04 eV of zero", "layer 3": "too close to tell, as a value is within 0.04 eV of zero"}, "first_layer's_change_of_the_surface_energy_J_per_m2": {"r²SCAN+rVV10": 0.56, "PBEsol": 0.48, "rev-vdW-DF2": 0.46, "RPBE": 0.51}, "first_layer's_binding_against_free_atoms_eV": {"r²SCAN+rVV10": 7.33, "PBEsol": 8.16, "rev-vdW-DF2": 7.5, "RPBE": 6.29}, "first_layer_buried_under_the_substrate's_top_layer_over_lying_on_it_eV": {"r²SCAN+rVV10": -0.31, "PBEsol": -0.29, "rev-vdW-DF2": -0.28, "RPBE": -0.31}, "free_atom's_unpaired_electrons": {"r²SCAN+rVV10": 3.0, "PBEsol": 3.0, "rev-vdW-DF2": 3.0, "RPBE": 3.0}, "bulk_metal_cohesive_energy_eV": {"r²SCAN+rVV10": 7.58, "PBEsol": 8.38, "rev-vdW-DF2": 7.71, "RPBE": 6.53}, "in_r²SCAN+rVV10": {"surface_cell_ang": [[2.679, 0.0], [0.0, 2.679]], "bulk_metal": "fcc, with a = 3.834 Å", "principal_strains_of_the_layers_percent": {"against its own fcc (100)": [-1.2, -1.2]}, "clean_slab": {"work_function_eV": 5.19}, "with 1 layer": {"neighbours_beneath_from_the_first_layer_up": ["4 Rh at 2.63 Å, and straight above Rh at a depth of 3.75 Å"], "bader_charges_from_the_first_layer_up_e": [-0.09], "Hirshfeld_moments_from_the_first_layer_up_muB": [0.0], "top_layer's_d_band_centre_within_-10_to_8_eV_of_the_Fermi_level_eV": -2.1, "work_function_eV": 5.75, "atoms_ang": ["Rh 0.000 0.000 2.000", "Rh 1.339 1.339 3.894", "Rh 0.000 0.000 5.779", "Rh 1.339 1.339 7.687", "Rh 0.000 0.000 9.580", "Rh 1.339 1.339 11.469", "Rh 0.000 0.000 13.361", "Rh 1.339 1.339 15.258", "Rh 0.000 0.000 17.186", "Ir 1.339 1.339 19.008"]}, "with 2 layers": {"neighbours_beneath_from_the_first_layer_up": ["4 Rh at 2.70 Å, and straight above Rh at a depth of 3.85 Å", "4 Ir at 2.63 Å, and straight above Rh at a depth of 3.76 Å"], "bader_charges_from_the_first_layer_up_e": [0.03, -0.06], "Hirshfeld_moments_from_the_first_layer_up_muB": [0.0, 0.0], "top_layer's_d_band_centre_within_-10_to_8_eV_of_the_Fermi_level_eV": -2.24, "work_function_eV": 5.76, "atoms_ang": ["Rh 0.000 0.000 2.000", "Rh 1.339 1.339 3.894", "Rh 0.000 0.000 5.780", "Rh 1.340 1.340 7.686", "Rh 0.001 0.001 9.576", "Rh 1.340 1.340 11.471", "Rh 0.001 0.001 13.364", "Rh 1.340 1.340 15.250", "Rh 0.001 0.001 17.167", "Ir 1.340 1.340 19.096", "Ir 2.680 2.680 20.924"]}, "with 3 layers": {"neighbours_beneath_from_the_first_layer_up": ["4 Rh at 2.70 Å, and straight above Rh at a depth of 3.83 Å", "4 Ir at 2.71 Å, and straight above Rh at a depth of 3.85 Å", "4 Ir at 2.64 Å, and straight above Ir at a depth of 3.78 Å"], "bader_charges_from_the_first_layer_up_e": [-0.06, 0.09, -0.07], "Hirshfeld_moments_from_the_first_layer_up_muB": [0.0, 0.0, 0.0], "top_layer's_d_band_centre_within_-10_to_8_eV_of_the_Fermi_level_eV": -2.19, "work_function_eV": 5.71, "atoms_ang": ["Rh 0.000 0.000 2.000", "Rh 1.339 1.339 3.894", "Rh -0.001 -0.001 5.781", "Rh 1.338 1.338 7.689", "Rh -0.002 -0.002 9.578", "Rh 1.336 1.336 11.471", "Rh -0.004 -0.004 13.373", "Rh 1.335 1.335 15.258", "Rh -0.005 -0.005 17.167", "Ir 1.334 1.334 19.088", "Ir 2.673 2.673 21.022", "Ir 4.012 4.012 22.867"]}, "with the buried layer": {"top_atoms_ang": ["Rh 0.000 0.000 13.354", "Rh 1.339 1.339 15.281", "Ir 0.000 0.000 17.187", "Rh 1.339 1.339 19.006"]}}, "run_times": ["r²SCAN+rVV10 relaxation of a bulk metal in the DFT code, 2 runs (1 atoms): 9 to 12 s each on 8 vCPUs (AMD EPYC).", "r²SCAN+rVV10 relaxation of a clean slab (9 atoms): 173 s on 16 vCPUs (AMD EPYC).", "r²SCAN+rVV10 relaxation of whole layers, with the search for lower states, in the DFT code, 4 runs (10 to 12 atoms): 182 to 322 s each on 8 vCPUs (AMD EPYC).", "r²SCAN+rVV10 relaxation of whole layers from a shifted start, with no symmetry, in the DFT code, 8 runs (10 to 12 atoms): 79 to 142 s each on 8 vCPUs (AMD EPYC).", "PBEsol relaxation of a bulk metal in the DFT code, 2 runs (1 atoms): 8 s each on 8 vCPUs (AMD EPYC).", "PBEsol relaxation of a clean slab (9 atoms): 12 s on 16 vCPUs (AMD EPYC).", "PBEsol relaxation of whole layers, with the search for lower states, in the DFT code, 4 runs (10 to 12 atoms): 47 to 105 s each on 8 vCPUs (AMD EPYC).", "PBEsol relaxation of whole layers from a shifted start, with no symmetry, in the DFT code, 4 runs (10 to 12 atoms): 38 to 58 s each on 8 vCPUs (AMD EPYC).", "rev-vdW-DF2 relaxation of a bulk metal in the DFT code, 2 runs (1 atoms): 7 to 8 s each on 8 vCPUs (AMD EPYC).", "rev-vdW-DF2 relaxation of a clean slab (9 atoms): 9 s on 16 vCPUs (AMD EPYC).", "rev-vdW-DF2 relaxation of whole layers, with the search for lower states, in the DFT code, 4 runs (10 to 12 atoms): 52 to 102 s each on 8 vCPUs (AMD EPYC).", "rev-vdW-DF2 relaxation of whole layers from a shifted start, with no symmetry, in the DFT code, 4 runs (10 to 12 atoms): 51 to 81 s each on 8 vCPUs (AMD EPYC, Intel Xeon).", "RPBE relaxation of a bulk metal in the DFT code, 2 runs (1 atoms): 8 to 9 s each on 8 vCPUs (AMD EPYC).", "RPBE relaxation of a clean slab (9 atoms): 9 s on 16 vCPUs (AMD EPYC).", "RPBE relaxation of whole layers, with the search for lower states, in the DFT code, 4 runs (10 to 12 atoms): 56 to 100 s each on 8 vCPUs (AMD EPYC).", "RPBE relaxation of whole layers from a shifted start, with no symmetry, in the DFT code, 4 runs (10 to 12 atoms): 43 to 91 s each on 8 vCPUs (AMD EPYC, Intel Xeon).", "r²SCAN+rVV10 single point of a clean slab, with the search for lower states, in the DFT code (9 atoms): 167 s on 16 vCPUs (AMD EPYC).", "r²SCAN+rVV10 states of a free atom in the DFT code (1 atoms): 242 s on 8 vCPUs (AMD EPYC).", "PBEsol single point of a clean slab, with the search for lower states, in the DFT code (9 atoms): 62 s on 16 vCPUs (AMD EPYC).", "PBEsol states of a free atom in the DFT code (1 atoms): 30 s on 8 vCPUs (AMD EPYC).", "rev-vdW-DF2 single point of a clean slab, with the search for lower states, in the DFT code (9 atoms): 45 s on 16 vCPUs (AMD EPYC).", "rev-vdW-DF2 states of a free atom in the DFT code (1 atoms): 164 s on 8 vCPUs (AMD EPYC).", "RPBE single point of a clean slab, with the search for lower states, in the DFT code (9 atoms): 43 s on 16 vCPUs (AMD EPYC).", "RPBE states of a free atom in the DFT code (1 atoms): 49 s on 8 vCPUs (AMD EPYC)."]}